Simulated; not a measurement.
{"title": "Ordered monolayers of R–SH (R = undecyl) on bare rutile SnO₂(110)", "method": "Plane-wave PAW DFT in VASP 6.6.1, at 0 K with no vibrations. rev-vdW-DF2 relaxed the structures, and r²SCAN+rVV10, optB88-vdW and BEEF-vdW are single points on those. The three vdW-DFs use VASP's recommended PAW datasets at 500 eV, and r²SCAN+rVV10 harder ones at 600 eV. The single points have real-space projectors, a dipole correction and on a metal a finer mesh of k-points than the relaxations. Smearing is Gaussian, of 0.15 eV on a metal and otherwise 0.03, and energies are extrapolated to none. At each density, rigid molecules with extended chains were packed from random starts, the learned potential PET-MAD-S with D3 relaxed and varied the best of those, and DFT relaxed the lowest few. The free molecule is the lowest of up to four conformers, with its chain extended. A second search on the potential began from the lowest arrangements of the heads and their protons that it had found with ethyl tails.", "known_errors": "This kind of calculation missed our marks against measured monolayers, each of which was compared at its measured density, or else at the one with the lowest energy per molecule. For 33 layers the change of work function was off by 0.5 to 0.6 eV (69 to 87%, by the functional), mostly too negative, which is about as poor as guessing one value. Only 8 of those were measured from a clean face, and there rev-vdW-DF2 was off by 0.4 eV (56%). The tilts of 22 were off by 23° (109%), mostly too large. The thicknesses of 13 were off by 18%, and the densities of 18 by 19%, both mostly too small. The energies are unchecked. A second, harder search of 55 random layers found a packing over 0.1 eV lower for 3 of them, by up to 0.3 eV (16%). It moved their changes of work function, which depend strongly on the packing, by about 0.14 eV (12%) on average, and by up to 1.6 eV. Finer k-points moved 16 layers' energies by at most 0.02 eV (0.3% on average). The layer is a perfect crystal with at most three molecules in its cell, on a flat face. So small a cell can space the heads unevenly, which overstates a layer's crowding. A real layer has disordered chains, domains and pinholes, and may rebuild the face, as thiolates do on Cu, Ag and Au by binding adatoms. The search started from the stated form of the head, with acidic protons free to move, so another form may be lower. No barrier to forming the layer, or to its falling apart, was calculated. The energies leave out the entropy that a gas loses on binding, and any solvent, so they don't by themselves say which density forms. ", "face": {"name": "bare rutile SnO₂(110)", "made": "The slab was cut from the bulk crystal, with 4 trilayers, of which the lowest 2 are held. Its back is bare and relaxed. It keeps the lattice constants of r²SCAN+rVV10, and was relaxed again in each layer's own cell.", "caveat": "Binding on this face changes with the number of layers. On the bare slab, split water is bound about 0.1 eV (6%) more weakly than with five or six."}, "molecule": {"formula": "C₁₁H₂₄S", "smiles": "SCCCCCCCCCCC", "R": "undecyl"}, "equation": "R–SH → RS* + H*", "notation": "* marks what is on the face, and a negative energy is downhill from the clean face and the gas. The H* is on one of the face's anions. A tilt is from the face's normal, and the thickness runs from the clean face's highest atom to each molecule's highest, both other than H, and is averaged over the cell's molecules. The change of work function is that of the vacuum level over the face, against that under the slab. It leaves out band bending.", "layers": [{"molecules_per_nm²": 4.66, "area_per_molecule_Å²": 21.5, "molecules_in_the_cell": 2, "k_points": "3×3", "energy_of_the_equation_per_molecule_eV": {"rev-vdW-DF2": -2.06, "r²SCAN+rVV10": -2.23, "optB88-vdW": -2.47, "BEEF-vdW": -1.43}, "energy_per_area_in_rev-vdW-DF2_eV_per_nm²": -9.6, "change_of_work_function_eV": {"rev-vdW-DF2": -2.57, "r²SCAN+rVV10": -2.35, "optB88-vdW": -2.57, "BEEF-vdW": -2.41}, "tilt_of_each_tail_degrees": [35, 37], "thickness_Å": 12.5, "gauche_bonds_within_the_cell's_tails": 0, "each_molecule's_bonds_to_the_face_Å": ["S–Sn 2.59", "S–Sn 2.52"], "packings_relaxed_with_the_potential": 474, "DFT's_other_packings_above_it_eV_per_molecule": [0.02, 0.17], "doubts": ["Some of these results are doubtful; see the notes after them."], "notes_on_the_results": {"doubts": ["The layer closes the slab's gap, so electrons pass between the molecules and the slab. These functionals' gaps are too small, so the change of work function may be far off: for a thiol on SnO₂ that transfer made about 1 eV (40%) of it."]}}, {"molecules_per_nm²": 3.11, "area_per_molecule_Å²": 32.2, "molecules_in_the_cell": 2, "k_points": "2×3", "energy_of_the_equation_per_molecule_eV": {"rev-vdW-DF2": -2.63, "r²SCAN+rVV10": -2.89, "optB88-vdW": -3.05, "BEEF-vdW": -2.02}, "energy_per_area_in_rev-vdW-DF2_eV_per_nm²": -8.2, "change_of_work_function_eV": {"rev-vdW-DF2": -1.38, "r²SCAN+rVV10": -1.38, "optB88-vdW": -1.38, "BEEF-vdW": -1.32}, "tilt_of_each_tail_degrees": [59, 58], "thickness_Å": 8.5, "gauche_bonds_within_the_cell's_tails": 0, "each_molecule's_bonds_to_the_face_Å": ["S–Sn 2.51", "S–Sn 2.51"], "packings_relaxed_with_the_potential": 473, "DFT's_other_packings_above_it_eV_per_molecule": [0.02, 0.07]}, {"molecules_per_nm²": 2.33, "area_per_molecule_Å²": 42.9, "molecules_in_the_cell": 1, "k_points": "3×3", "energy_of_the_equation_per_molecule_eV": {"rev-vdW-DF2": -2.78, "r²SCAN+rVV10": -3.04, "optB88-vdW": -3.19, "BEEF-vdW": -2.25}, "energy_per_area_in_rev-vdW-DF2_eV_per_nm²": -6.5, "change_of_work_function_eV": {"rev-vdW-DF2": -1.16, "r²SCAN+rVV10": -1.15, "optB88-vdW": -1.15, "BEEF-vdW": -1.1}, "tilt_of_each_tail_degrees": [66], "thickness_Å": 6.7, "gauche_bonds_within_the_cell's_tails": 0, "each_molecule's_bonds_to_the_face_Å": ["S–Sn 2.51"], "packings_relaxed_with_the_potential": 216, "DFT's_other_packings_above_it_eV_per_molecule": [0.0, 0.02]}], "between_the_densities": {"molecules_per_nm²_with_the_lowest_energy_per_molecule": {"rev-vdW-DF2": 2.33, "r²SCAN+rVV10": 2.33, "optB88-vdW": 2.33, "BEEF-vdW": 2.33}, "one_density_is_within_0.05_eV_of_the_lowest_in_every_method": true, "energy_of_each_added_molecule_eV": {"from 2.33 to 3.11 per nm²": {"rev-vdW-DF2": -2.2, "r²SCAN+rVV10": -2.4, "optB88-vdW": -2.7, "BEEF-vdW": -1.3}, "from 3.11 to 4.66 per nm²": {"rev-vdW-DF2": -0.9, "r²SCAN+rVV10": -0.9, "optB88-vdW": -1.3, "BEEF-vdW": -0.3}}, "note": "An added molecule's energy is a small difference between two layers, which magnifies their errors several times."}, "structure_of_one_layer": {"molecules_per_nm²": 4.66, "cell_Å": [[5.242, 3.666, 0.0], [-3.845, 5.499, 0.0], [0.0, 0.0, 48.0]], "atoms_Å": ["O 0.70 4.58 1.00 held", "Sn 2.62 1.83 2.57 held", "Sn 2.01 5.50 2.16 held", "O 3.22 3.77 2.29 held", "O 0.80 7.23 2.29 held", "O 0.70 4.58 3.62 held", "O 2.62 1.83 4.56 held", "Sn 0.70 4.58 5.63 held", "Sn 1.31 0.92 5.90 held", "O 1.25 6.58 5.74 held", "O 2.76 4.42 5.75 held", "O 2.62 1.83 7.17 held", "O 0.71 4.57 7.82", "Sn 2.63 1.82 9.22", "Sn 2.01 5.49 9.15", "O 3.19 3.80 9.25", "O 0.83 7.18 9.21", "O 0.68 4.60 10.54", "O -1.19 7.28 11.29", "Sn 0.72 4.55 12.66", "Sn 1.33 0.90 12.55", "O 1.26 6.57 12.67", "O 2.77 4.37 12.53", "O 2.63 1.83 13.99", "O 3.32 6.41 1.00 held", "Sn 5.24 3.67 2.57 held", "Sn -0.61 3.67 2.16 held", "O 0.59 1.94 2.29 held", "O -1.82 5.39 2.29 held", "O 3.32 6.41 3.62 held", "O 5.24 3.67 4.56 held", "Sn 3.32 6.42 5.63 held", "Sn 3.93 2.75 5.90 held", "O -1.37 4.74 5.74 held", "O 0.14 2.59 5.75 held", "O 5.24 3.67 7.17 held", "O 3.33 6.40 7.82", "Sn 5.25 3.66 9.22", "Sn -0.61 3.66 9.15", "O 0.57 1.97 9.25", "O -1.79 5.34 9.20", "O 3.31 6.42 10.53", "O 1.44 9.11 11.29", "Sn 3.34 6.38 12.61", "Sn 3.94 2.73 12.55", "O -1.37 4.73 12.67", "O 0.18 2.56 12.54", "O 5.21 3.72 13.94", "S 0.44 4.77 15.23", "C 1.34 3.63 16.39", "C 0.58 3.25 17.67", "C 0.16 4.40 18.60", "C -0.50 3.96 19.91", "C -1.03 5.14 20.74", "C -1.77 4.75 22.02", "C -2.30 5.95 22.81", "C -3.06 5.56 24.08", "C -3.59 6.77 24.87", "C -4.33 6.38 26.15", "C -4.83 7.59 26.94", "H 1.57 2.73 15.81", "H 2.29 4.13 16.63", "H -0.30 2.64 17.41", "H 1.26 2.58 18.22", "H -0.52 5.08 18.05", "H 1.05 5.01 18.85", "H 0.22 3.39 20.52", "H -1.33 3.26 19.70", "H -0.19 5.82 20.99", "H -1.72 5.74 20.10", "H -1.09 4.16 22.67", "H -2.61 4.07 21.77", "H -1.46 6.62 23.07", "H -2.97 6.54 22.15", "H -3.90 4.90 23.83", "H -2.39 4.97 24.74", "H -4.26 7.36 24.22", "H -2.74 7.44 25.12", "H -5.18 5.72 25.90", "H -3.65 5.78 26.79", "H -5.38 7.29 27.84", "H -3.99 8.23 27.26", "H -5.51 8.21 26.33", "S 3.49 6.04 15.10", "C 2.53 7.39 15.86", "C 2.10 7.14 17.29", "C 1.46 8.40 17.88", "C 0.73 8.12 19.18", "C 0.20 9.36 19.89", "C -0.56 9.01 21.16", "C -1.08 10.21 21.94", "C -1.84 9.81 23.21", "C -2.36 11.00 24.02", "C -3.12 10.57 25.27", "C -3.67 11.75 26.08", "H 3.14 8.31 15.78", "H 1.63 7.50 15.25", "H 1.36 6.32 17.29", "H 2.94 6.81 17.92", "H 0.75 8.83 17.14", "H 2.25 9.17 18.03", "H 1.41 7.57 19.87", "H -0.11 7.42 18.98", "H 1.04 10.04 20.12", "H -0.47 9.92 19.20", "H 0.10 8.41 21.82", "H -1.41 8.34 20.91", "H -0.24 10.87 22.20", "H -1.75 10.81 21.29", "H -2.68 9.15 22.94", "H -1.17 9.20 23.85", "H -3.03 11.61 23.37", "H -1.52 11.66 24.29", "H -3.95 9.90 24.98", "H -2.46 9.97 25.91", "H -4.25 11.41 26.95", "H -2.86 12.40 26.44", "H -4.33 12.38 25.46", "H 4.79 4.34 14.59", "H 3.09 1.18 14.60"]}, "run_times": ["rev-vdW-DF2 relaxation of a molecule in VASP, with the learned potential PET-MAD-S choosing the steps, 2 runs (36 atoms): 299 to 651 s each on 32 vCPUs (AMD EPYC).", "single points of a molecule in VASP, in rev-vdW-DF2, optB88-vdW, BEEF-vdW (36 atoms): 422 s on 32 vCPUs (AMD EPYC).", "single points of a molecule in VASP, in r²SCAN+rVV10 (36 atoms): 440 s on 32 vCPUs (AMD EPYC).", "search over packings with the learned potential PET-MAD-S and D3, 12 runs (66 to 144 atoms): 414 to 1,187 s each on 32 vCPUs (AMD EPYC, Intel Xeon).", "rev-vdW-DF2 relaxation in VASP, with the learned potential PET-MAD-S choosing the steps, 12 runs (72 to 144 atoms): 750 to 7,252 s each on 32 vCPUs (AMD EPYC, Intel Xeon).", "rev-vdW-DF2 relaxation in VASP, with the learned potential PET-MAD-S choosing the steps, 4 runs (48 atoms): 742 to 1,236 s each on 16 vCPUs (AMD EPYC).", "single points in VASP, in rev-vdW-DF2, optB88-vdW, BEEF-vdW, 4 runs (72 to 144 atoms): 1,276 to 2,769 s each on 32 vCPUs (AMD EPYC, Intel Xeon).", "single points in VASP, in r²SCAN+rVV10, 6 runs (48 to 144 atoms): 900 to 3,782 s each on 32 vCPUs (AMD EPYC).", "single points in VASP, in rev-vdW-DF2, with spin, 3 runs (84 to 144 atoms): 764 to 1,267 s each on 32 vCPUs (AMD EPYC).", "single points in VASP, in rev-vdW-DF2, optB88-vdW, BEEF-vdW, 2 runs (48 atoms): 1,268 to 2,372 s each on 16 vCPUs (AMD EPYC, Intel Xeon).", "search over packings with the learned potential PET-MAD-S and D3, 6 runs (57 to 84 atoms): 161 to 371 s each on 16 vCPUs (AMD EPYC, Intel Xeon)."]}